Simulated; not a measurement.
{"reaction": "Rh(Me-amd)(CO)2 + Br → Rh(CH3NC(CH3)NCH2)(CO)2 + HBr", "what": "Abstraction in the gas: Br takes H from C.", "abbreviations": {"Me-amd": "N,N'-dimethylacetamidinate, C4H9N2"}, "about": "One reaction of two uncharged molecules in the gas. The first is a precursor for atomic layer or chemical vapour deposition, a fragment of one or the product of its earlier exchanges, and the other a co-reactant, etchant, by-product or radical that it may meet. Such reactions run where doses overlap, and are only analogues of those on a surface. The reaction was listed by rule, so the same pair may react faster in another way, and its molecules may never have been made. Each is taken as a monomer, though some, such as BH3 and many of Al's, dimerise. Formulas show which atoms are joined, and no multiple bonds.", "method": {"program": "PySCF 2.15.1, in Gaussian basis sets with density fitting. Elements beyond Kr have scalar-relativistic core potentials, and lighter ones no relativity.", "search": "The learned potential OrbMol-v2 searched each molecule's shapes, conformers and spins. It sought the path from random guesses with the bonds half made, and by drawing the free molecules together, and followed each saddle down on both sides. Isomers of one complex are taken to interconvert freely.", "structures": "The lowest few forms of each molecule and the lowest path's saddles were relaxed in ωB97X-D3(BJ), in def2-TZVP with def2-SVP on C and H. So were that path's intermediates, and the reactants' complex and the deepest one where the potential binds them by over 34 kJ/mol, in one whole spin. That functional also gave the harmonic vibrations (by finite differences), the dipoles, the Mayer bond orders and the Hirshfeld charges, whose free atoms are spherical, spin-restricted Hartree–Fock ones.", "energies": "Single points on those structures in def2-TZVPD, with no counterpoise correction. ωB97M-V is the main method, and each molecule has the spin that is lowest in it. Open shells are unrestricted, and so is a singlet saddle, pair's complex or molecule with a partly filled d shell, where ωB97X-D3(BJ) finds that lower. Those states were tested for stability only in that functional, from which the others start. The d⁰ molecules of Cr, Ru and Os were tested too, unless a doubt says otherwise, but are taken as open shells only where all four functionals prefer that by 8 kJ/mol or more, since exact exchange favours it. Other singlet molecules are restricted and untested. r²SCAN has no exact exchange, and usually puts barriers too low. Spin–orbit coupling is left out, but for the levels of free O, OH and halogen atoms, which are from separate first-order PBE0 runs in our DFT code.", "thermal_terms": "Ideal gases at 1 bar, of rigid rotors with unscaled harmonic vibrations, each in one conformer. The entropy of modes under about 100 cm⁻¹ is damped by Grimme's formula. All the methods share these terms."}, "known_errors": ["Against measurements on small molecules, ωB97M-V missed three of our five marks. Its reaction enthalpies are off by 7 kJ/mol on average (8%) in 27 cases with no transition metal, which passed, and by 20 (24%) in 14 with one, which missed. Its 16 rates of abstraction are off threefold on average, which passed. Its 12 other rates are off twentyfold, and their changes between like cases by 106%, which missed. The worst are its only two of transition metals: Ti(NMe2)4 with NH3 is ten million times too slow, for no known reason, and Fe(CO)4 with H2, which changes spin, 20,000 times too fast. Its 20 activation energies are off by 7 kJ/mol (42%), which missed. In that order CCSD(T), which lacks that Ti case, is off by 6%, 16%, elevenfold, eightfold and 21%. Four more cases have no calculated rate. Nearly all the rates are of silanes and germanes, and none is of Mo, W, Ru, Rh or Ir, nor of an exchange between centres, a silylation, an addition to an oxo or a transfer of O.", "In 47 random cases with a rate, most of them small, a separate search from other random starts gave one over ten times higher in 1 (2%), by 300,000 times, and over ten times lower in 2.", "DFT refines only the potential's lowest saddle for a stage, unless that fails. "], "molecules": {"Rh(Me-amd)(CO)2": {"spin": "singlet", "reacting_bonds": ["C–H 1.10 Å, order 0.96"], "charges_e": ["Rh +0.22", "C -0.07"], "dipole_D": 3.68, "symmetry_number": 1}, "Br": {"spin": "doublet", "dipole_D": 0.0, "symmetry_number": 1}, "Rh(CH3NC(CH3)NCH2)(CO)2": {"spin": "doublet", "charges_e": ["Rh +0.19"], "dipole_D": 3.38, "symmetry_number": 1}, "HBr": {"spin": "singlet", "reacting_bonds": ["Br–H 1.42 Å, order 0.99"], "charges_e": ["Br -0.10"], "dipole_D": 0.95, "symmetry_number": 1}}, "reaction_enthalpy_at_298_K_kJ_mol": {"ωB97M-V": -1.2, "PW6B95-D3(BJ)": -12.3, "PBE0-D3(BJ)": -14.0, "r²SCAN-D4": -26.0, "range": "24.8 kJ/mol, 185% of their mean size", "signs": "too near zero to tell"}, "of_which_zero_point_kJ_mol": -16.4, "reaction_entropy_at_298_K_J_mol_K": 17.1, "ωB97M-V_reaction_free_energy_at_1_bar_kJ_mol": {"100 °C": -8.0, "200 °C": -10.3, "300 °C": -12.8, "400 °C": -15.4}, "paths": [{"whole_spin": "doublet", "tries": 312, "path": "The lowest found, which DFT didn't confirm whole, so it has no rate. A lower one may exist.", "stages": [{"no_saddle_in_DFT": "The potential has one between the reactants' complex and the products' complex. DFT converged no saddle from it.", "electronic_energy_of_the_potentials_saddle_over_the_free_reactants_kJ_mol": {"ωB97M-V": -23.5, "PW6B95-D3(BJ)": -43.8, "PBE0-D3(BJ)": -52.5, "r²SCAN-D4": -62.4, "range": "38.9 kJ/mol, 85% of their mean size", "signs": "agree"}}], "lowest_complexes_found": [{"what": "the reactants' complex", "enthalpy_over_the_free_reactants_at_298_K_kJ_mol": {"ωB97M-V": -140.9, "PW6B95-D3(BJ)": -140.2, "PBE0-D3(BJ)": -143.2, "r²SCAN-D4": -151.4, "range": "11.2 kJ/mol, 8% of their mean size", "signs": "agree"}, "entropy_at_298_K_J_mol_K": -129.3, "parting": ["C–H 1.10 Å, order 0.95"], "forming": ["Br–H 3.19 Å, order 0.00"], "other_bonds_between_the_two": ["Rh–Br 2.58 Å, order 0.86"], "charge_on_the_first_reactants_atoms_e": 0.36, "spin_on_them": 0.75}]}], "notes_on_the_results": {"doubts": ["At 100 °C and 1 bar a complex's free energy in ωB97M-V is 84 kJ/mol under both the free reactants' and the products'. So once collisions have cooled it the pair can be held there."]}, "run_times": ["search over shapes, conformers and spins, with the learned potential OrbMol-v2, 3 runs (2 to 20 atoms): 14 to 130 s each on 4 vCPUs (AMD EPYC).", "ωB97X-D3(BJ) relaxations and vibrations, and single points in four functionals, in PySCF (20 atoms): 1,319 s on 16 vCPUs (AMD EPYC).", "ωB97X-D3(BJ) relaxations and vibrations, and single points in four functionals, in PySCF, 2 runs (1 to 2 atoms): 7 to 10 s each on 4 vCPUs (AMD EPYC).", "ωB97X-D3(BJ) relaxations and vibrations, and single points in four functionals, in PySCF (19 atoms): 4,941 s on 8 vCPUs (AMD EPYC).", "search for a reaction's path, with the learned potential OrbMol-v2, 2 runs (21 atoms): 570 to 776 s each on 16 vCPUs (AMD EPYC, Intel Xeon).", "ωB97X-D3(BJ) saddle search and vibrations, and single points in four functionals, in PySCF (21 atoms): 19,393 s on 16 vCPUs (AMD EPYC).", "ωB97X-D3(BJ) relaxation of a complex, its vibrations, and single points in four functionals, in PySCF (21 atoms): 5,602 s on 16 vCPUs (AMD EPYC)."]}